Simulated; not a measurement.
{"property": "binding of a point defect to a dislocation", "host": "W", "host_structure": "bcc", "dislocation": "⟨100⟩ edge dislocation", "burgers_vector": "⟨100⟩, 3.15 Å long", "line": "⟨011⟩", "glide_plane": "{011}", "defect": "Ga in place of W", "series": ["Substitutes for W, and its vacancy, at the ⟨100⟩ edge dislocation in W, by defect", "Ga in place of W at the dislocations of W, by dislocation", "Substitutional Ga at the ⟨100⟩ edge dislocation in bcc elements, by host"], "definition": "The defect's energy in the perfect crystal less that at its best place found at the core, each over the same cell without it, so that a positive value means attraction. The defect is defined by the atoms added and removed, and may take any shape.", "cell": "A periodic cell of 588 atoms, 8.9 Å long along the line, has two straight dislocations of opposite sign. Each lies 20 Å from the nearest other, and the cell was strained to cancel its mean normal stresses across the line, which leaves shear stresses of up to 0.7 GPa. One dislocation takes the defect.", "method": "Plane-wave PAW DFT in our DFT code, at 0 K, with no vibrations or spin–orbit coupling. Every run has a cutoff of 330 eV (the middle of its fade, and below the program's default for many elements), with our DFT code's larger frozen core for W, and Gaussian smearing of 0.25 eV. PBEsol relaxed the structures, at its own lattice. The values in r²SCAN and RPBE are single points on those, scaled to each one's own volume. Each supercell's energy follows our DFT code's search for lower electronic states, magnetic ones included. The reference is a perfect supercell of 252 atoms with the same length along the line. Forces are under 0.02 eV/Å, with the atoms over 11 Å across the line from the defect held, on a 1×1×2 k-mesh that is shifted by a quarter step. Half-shifted meshes of 2×2×7 and 3×3×7 in the two cells, run from the same moments with no new search, change PBEsol's binding by -0.02 eV, which is added to each method's value. They also decide between places within 0.08 eV.", "search": "At the core the learned potential PET-MAD made 47 relaxations, from unlike sites and from random leaps. DFT relaxed 4 structures: the lowest of those and some sites picked for their strain or bonding. The perfect crystal was searched likewise, with 1 in DFT.", "known_errors": "This kind of calculation narrowly missed its check against measurements. r²SCAN gave 9 of 13 bindings within a factor of 1.5 (median error 18%), while H in Al, N in Fe, O in Ta and Ag in Al were 36 to 70% too weak. Differences between like cases had 13 of 16 signs right, but a median error of 53%, where 50% was allowed. That covers only the hosts Al, Fe, Ni, Cu, Ag, Ta and W. In a test with embedded-atom potentials, this cell bound a vacancy 3% more strongly in W and 0% more strongly in Fe than a cell over twice as wide. In 5 DFT repeats, a line at least half as long again changed the binding by 0.015 eV (3%) on average. In 11 random cases, a search twice as wide and from another seed changed none by over 0.03 eV (3%). On nine bindings in Al, Cu, Mo and W, eight of them in smaller cells, r²SCAN in VASP differed by 0.012 eV (2%) on average, and by at most 0.035 eV (9%). On 27 in Al, Nb and Ta it differed by 0.029 eV (4%) on average, and most for Fe, whose moments differed too: by 0.12 eV (14%) in Ta, and by 0.23 eV in Nb, where our DFT code found no binding. In 58 tests of r²SCAN, PBEsol and RPBE on small cells, these settings gave forces within 0.5% of those at 600 eV with the default cores.", "binding_energy_eV": {"PBEsol": 1.7, "r²SCAN": 1.81, "RPBE": 1.6}, "agreement": "All find attraction. They span 0.21 eV, or 12% of their mean size.", "by_place": {"about": "PBEsol's binding at each unlike place that it relaxed, on the relaxations' mesh, plus the finer meshes' change of the best place's binding. So the other rows can be 0.1 eV off.", "columns": ["x from the core's middle (Å)", "y", "the clean site's volume (% over the crystal's)", "nearest atoms", "binding (eV)"], "rows": [[0.8, -1.4, -5.7, "11 W at 2.53–3.11 Å", 1.7], [-0.6, -1.2, 0.9, "9 W at 2.59–2.78 Å", 1.49], [0.8, 1.3, 24.5, "9 W at 2.58–3.20 Å", 0.8], [16.0, -0.6, -0.1, "14 W at 2.74–3.15 Å", -0.01, "between the dislocations"]]}, "structures_in_PBEsol": {"about": "Of the main states. Atoms are given in Å from the guest, with z along the line, and at the core y normal to {011}. The crystal's nearest neighbours are 2.73 Å apart. A Löwdin charge depends on its basis, and suits only a comparison of the two places.", "clean_core": {"atoms_unlike_the_crystal's_by_common_neighbour_analysis_in_4.46_ang_of_line": {"other": 10}}, "at_the_core": {"ang_from_the_core's_middle": 1.6, "side": "the extra half-plane's (compressed)", "clean_site's_Voronoi_volume_percent_over_the_crystal's": -5.7, "nearest_atoms": "11 W at 2.53–3.11 Å", "ang_off_its_site": 0.03, "host_atoms_that_moved_over_0.3_bonds": 0, "Lowdin_charge_e": -0.84, "moment_added_to_the_cell_muB": 0.0, "atoms": ["Ga 0.00 0.00 0.00", "W 0.62 2.45 0.00", "W -1.47 -2.12 0.00", "W -1.34 0.19 -2.23", "W -1.34 0.19 2.23", "W 1.35 0.14 2.24", "W 1.35 0.14 -2.24", "W 1.53 -2.14 0.00", "W -2.70 0.37 0.00", "W 2.75 0.28 0.00", "W 0.03 -2.17 -2.22", "W 0.03 -2.17 2.22"]}, "in_the_perfect_crystal": {"nearest_atoms": "14 W at 2.76–3.13 Å", "ang_off_its_site": 0.0, "host_atoms_that_moved_over_0.3_bonds": 0, "Lowdin_charge_e": -0.8, "moment_added_to_the_cell_muB": 0.0, "atoms": ["Ga 0.00 0.00 0.00", "W 1.59 2.25 0.00", "W -1.59 -2.25 0.00", "W -1.59 0.00 -2.25", "W 1.59 0.00 -2.25", "W 1.59 -2.25 0.00", "W -1.59 2.25 0.00", "W 1.59 0.00 2.25", "W -1.59 0.00 2.25", "W 0.00 2.21 -2.21", "W 0.00 -2.21 -2.21", "W 0.00 -2.21 2.21", "W -3.13 0.00 0.00", "W 3.13 0.00 0.00", "W 0.00 2.21 2.21"]}}, "run_times": ["PBEsol relaxation of the host alone in the dipole's cell, with a search for lower electronic states, in our DFT code (588 atoms): 131 s on one H200.", "a search of a defect's sites and shapes, with the learned potential PET-MAD, 2 runs (252 to 588 atoms): 88 to 190 s each on 16 vCPUs (AMD EPYC).", "PBEsol relaxation of the defect in the dipole's cell, with a search for lower electronic states, in our DFT code, 4 runs (588 atoms): 114 to 133 s each on one H100.", "PBEsol single point of the host alone in the dipole's cell, on a finer mesh, in our DFT code (588 atoms): 66 s on one H200.", "PBEsol single point of the defect in the dipole's cell, on a finer mesh, in our DFT code (588 atoms): 72 s on one H100.", "r²SCAN single point of the defect in the dipole's cell, with a search for lower electronic states, in our DFT code (588 atoms): 185 s on one H100.", "r²SCAN single point of the host alone in the dipole's cell, with a search for lower electronic states, in our DFT code (588 atoms): 182 s on one H200.", "RPBE single point of the defect in the dipole's cell, with a search for lower electronic states, in our DFT code (588 atoms): 99 s on one H100.", "RPBE single point of the host alone in the dipole's cell, with a search for lower electronic states, in our DFT code (588 atoms): 100 s on one H200.", "PBEsol relaxation of the host alone in the perfect supercell, with a search for lower electronic states, in our DFT code (252 atoms): 553 s on 16 vCPUs (AMD EPYC).", "PBEsol relaxation of the defect in the perfect supercell, with a search for lower electronic states, in our DFT code (252 atoms): 26 s on one H100.", "PBEsol single point of the host alone in the perfect supercell, on a finer mesh, in our DFT code (252 atoms): 38 s on one H200.", "PBEsol single point of the defect in the perfect supercell, on a finer mesh, in our DFT code (252 atoms): 28 s on one H100.", "r²SCAN single point of the defect in the perfect supercell, with a search for lower electronic states, in our DFT code (252 atoms): 36 s on one H100.", "r²SCAN single point of the host alone in the perfect supercell, with a search for lower electronic states, in our DFT code (252 atoms): 1,137 s on 16 vCPUs (AMD EPYC).", "RPBE single point of the defect in the perfect supercell, with a search for lower electronic states, in our DFT code (252 atoms): 23 s on one H100.", "RPBE single point of the host alone in the perfect supercell, with a search for lower electronic states, in our DFT code (252 atoms): 642 s on 16 vCPUs (AMD EPYC)."]}